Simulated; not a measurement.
{"material": "C2/c Ba₂ZnO₃(001) on Fd-3m Ge(100)", "family": "junctions of semiconductors and insulators", "design": {"substrate": "Ge", "film": "Ba2ZnO3", "fit": 1}, "method": "One abrupt interface between two stoichiometric slabs in vacuum, at 0 K, with the film strained to the substrate. Indices are on the axes of each space group's standard setting. Each crystal was relaxed beforehand in r²SCAN+rVV10 in VASP. The learned potential PET-MAD ranked its faces and endings, and with D3 chose the arrangement, and but for magnetic metals and some other magnets set the film's thinning and inner displacements and each slab's far face, which DFT holds as they are. r²SCAN+rVV10 in our DFT code (PAW, 480 eV, dipole correction) relaxed up to 6 Å on each side of the interface, and the same atoms of each slab alone, for up to three pairs of endings. The values are those of the pair with the highest work of separation less the cost of its two cuts, which is the potential's less what the bare slabs gain in DFT. Band edges are those of the unstrained bulk crystals in HSE06, plus any spin–orbit shift from r²SCAN in VASP, lined up by the atoms' potentials in each slab's middle, and followed to the interface along any field there.", "check_against_measurements": {"summary": "The valence offsets were compared with published measurements on 103 pairs, whatever face was measured, and the conduction offsets on 40, many of them derived from measured gaps. They were 0.91 and 0.93 eV off (root mean square). Half of the valence offsets were within 0.38 eV, but 19 missed by over 1 eV, and the worst by 3.9 eV. Sorted afterwards, those with a face that is said to be made neutral by a partly filled plane, or with a warning of a field, did no better than predicting no change, and those with a gap of over 6 eV were about 1.2 eV off. The work and the dipole are unchecked. About a fifth of the library was added after this comparison: most of its magnets, ordered alloys and semimetals, every crystal of over 24 atoms, and those with Pr, Nd or a noble gas.", "properties": {"valence offset": {"bar": "missed, with a mean error in a change of 0.92 eV, against a bar of 0.35 and 1.76 for predicting no change", "least_change_taken_as_resolved": "0.95 eV"}, "conduction offset": {"bar": "missed, with a mean error in a change of 0.70 eV, against a bar of 0.35 and 1.42 for predicting no change", "least_change_taken_as_resolved": "0.95 eV"}}}, "known_limit": "Our DFT code often warns that a k-mesh, which is shifted off Γ, lacks the crystal's symmetry. For 107 bulk crystals with that warning, the HSE06 gaps were within 0.1 eV of VASP's. Its effect on the slabs is untested.", "warnings": ["Nothing tests how far the two crystals would react in time, or whether this interface could be grown. Other faces, endings or oxygen contents can give very different values."], "substrate": {"formula": "Ge", "space_group": "Fd-3m", "lattice_lengths_A": [5.658, 5.658, 5.658], "face": "(100)", "cells_in_the_ending": 1, "outer_planes_before_relaxing": "Ge, Ge at 1.4 Å, Ge at 2.8 Å", "hse06_gap_eV": 0.67, "r2scan_rvv10_gap_without_spin_orbit_coupling_eV": 0.44, "spin_orbit_coupling_included": true, "bare_ionisation_energy_eV": 4.52, "bare_electron_affinity_eV": 3.85}, "film": {"formula": "Ba2ZnO3", "space_group": "C2/c", "lattice_lengths_A": [5.803, 11.328, 12.557], "face": "(001)", "cells_in_the_ending": 1, "outer_planes_before_relaxing": "O, Ba at 0.5 Å, BaO at 1.4 Å, Zn at 1.6 Å", "on_the_relaxed_bare_face": "each element's outermost atom lies at a depth of 0.0 Å for O, 0.3 Å for Ba and 1.4 Å for Zn", "note": "The lattice lengths are the unstrained crystal's, and the bare levels the strained film's.", "hse06_gap_eV": 4.47, "r2scan_rvv10_gap_without_spin_orbit_coupling_eV": 3.44, "spin_orbit_coupling_included": true, "bare_ionisation_energy_eV": 5.22, "bare_electron_affinity_eV": 0.75}, "fit": "2 cells of Ba₂ZnO₃(001) on 4 of Ge(100), with [100] along [001], in 64.0 Å² and 144 atoms; the film is strained by −0.1% and −2.5% in the plane and +1.1% along its normal", "values": {"valence_offset_eV": -2.99, "conduction_offset_eV": 0.81, "work_of_separation_J_per_m2": 1.26, "shortest_distance_across_A": 1.87, "interface_dipole_eV": -2.29, "alignment": "straddling (type I), with the lower conduction edge in Ge and the higher valence edge in Ge"}, "standard_errors": {}, "definitions": {"valence_offset_eV": "The film's valence edge less the substrate's.", "conduction_offset_eV": "The film's conduction edge less the substrate's.", "work_of_separation_J_per_m2": "The energy to part the interface into two relaxed slabs, with the film still strained.", "shortest_distance_across_A": "The shortest distance between an atom of the substrate and one of the film.", "interface_dipole_eV": "How far joining raises the film's levels against the substrate's, from where a common vacuum level puts them."}, "search": ["the learned potential PET-MAD, with D3's dispersion, relaxed 32 placings, and has a work of separation of 1.25 J/m² for this one", "Ge ends, before relaxing and in one cell of its face, in Ge, Ge at 1.4 Å, Ge at 2.8 Å", "Ba₂ZnO₃ ends, before relaxing and in one cell of its face, in O, Ba at 0.5 Å, BaO at 1.4 Å, Zn at 1.6 Å", "the far face of Ge, away from the interface, is capped with hydrogen, which the count of atoms includes"], "other_endings": [], "bonding": "shortest distance across 1.87 Å (O–Ge, the film's atom first); contacts within 1.17 times their covalent radii and 0.7 Å of both atoms' shortest: O–Ge 3.1 per nm² at 1.87–1.89 Å, Ba–Ge 12.5 per nm² at 3.33–3.87 Å", "structure": {"cell_A": [[4.001, 4.001, 0.0], [-8.002, 8.002, 0.0], [0.0, 0.0, 56.0]], "symbols": "Ge Ge Ge Ge Ge Ge Ge Ge Ge Ge Ge Ge Ge Ge Ge Ge H H Ge Ge Ge Ge Ge Ge Ge Ge Ge Ge Ge Ge Ge Ge Ge Ge H H Ge Ge Ge Ge Ge Ge Ge Ge Ge Ge Ge Ge Ge Ge Ge Ge H H Ge Ge Ge Ge Ge Ge Ge Ge Ge Ge Ge Ge Ge Ge Ge Ge H H O Ba O Ba Zn O O Zn Ba O Ba O O Ba O Ba Zn O O Zn Ba O Ba O O Ba O Ba Zn O O Zn Ba O Ba O O Ba O Ba Zn O O Zn Ba O Ba O O Ba O Ba Zn O O Zn Ba O Ba O O Ba O Ba Zn O O Zn Ba O Ba O", "substrate_atoms": 72, "positions_from_the_learned_potential_A": [[-4.0, 6.01, 8.11], [-4.0, 4.01, 9.49], [-2.0, 4.01, 10.9], [-2.0, 6.01, 12.32], [-4.0, 6.0, 13.73], [-4.0, 8.0, 15.15], [-2.0, 8.0, 16.56], [-2.0, 6.0, 17.98], [-4.0, 6.0, 19.39], [-4.0, 4.0, 20.81], [-2.0, 4.0, 22.22], [-2.0, 6.0, 23.64], [-4.0, 5.99, 25.03], [-0.04, 8.03, 26.49], [-2.1, 3.91, 27.97], [-1.68, 5.92, 29.38], [-2.81, 6.02, 7.17], [-5.19, 6.01, 7.17], [-4.0, 10.01, 8.11], [-4.0, 8.01, 9.49], [-2.0, 8.01, 10.9], [-6.0, 6.01, 12.32], [-4.0, 10.0, 13.73], [-4.0, 12.0, 15.15], [-6.0, 8.0, 16.56], [-6.0, 6.0, 17.98], [-4.0, 10.0, 19.39], [-4.0, 8.0, 20.81], [-2.0, 8.0, 22.22], [-2.0, 10.0, 23.64], [-3.99, 10.04, 25.1], [-3.96, 7.98, 26.46], [-2.01, 8.0, 27.95], [-2.51, 10.25, 29.13], [-2.81, 10.02, 7.17], [-5.19, 10.01, 7.17], [0.01, 2.01, 8.11], [0.0, 0.01, 9.49], [-6.0, 8.01, 10.9], [2.0, 2.0, 12.32], [-0.0, 2.0, 13.73], [-0.0, 4.0, 15.15], [2.0, 4.0, 16.56], [-6.0, 10.0, 17.98], [0.0, 2.0, 19.39], [0.0, 0.0, 20.81], [-6.0, 8.0, 22.22], [-6.0, 10.0, 23.64], [-0.01, 1.99, 24.98], [0.0, 0.12, 26.49], [-5.93, 8.24, 27.88], [-5.25, 10.11, 29.41], [1.19, 2.02, 7.17], [-1.19, 2.01, 7.17], [0.01, 6.01, 8.11], [0.0, 4.01, 9.49], [2.0, 4.01, 10.9], [-2.0, 2.0, 12.32], [-0.0, 6.0, 13.73], [-0.0, 8.0, 15.15], [-2.0, 4.0, 16.56], [-2.0, 2.0, 17.98], [0.0, 6.0, 19.39], [-0.0, 4.0, 20.81], [2.0, 4.0, 22.22], [2.0, 6.0, 23.64], [-0.02, 5.95, 25.11], [-0.06, 3.85, 26.5], [1.97, 3.94, 27.91], [0.83, 5.79, 29.18], [1.19, 6.02, 7.17], [-1.19, 6.01, 7.17], [-3.57, 7.94, 48.83], [-1.75, 9.66, 48.52], [-0.27, 7.84, 47.64], [-2.35, 6.28, 47.42], [1.3, 6.68, 47.47], [-1.49, 3.77, 46.35], [-4.78, 6.99, 46.29], [-0.42, 4.9, 45.2], [-4.06, 4.54, 45.02], [-1.62, 6.43, 44.8], [-3.62, 8.07, 44.07], [-5.74, 6.03, 43.54], [-3.1, 3.8, 42.69], [-1.27, 5.76, 42.17], [-3.28, 7.36, 41.43], [-4.79, 5.27, 41.18], [-4.43, 8.9, 41.05], [-3.32, 10.05, 39.94], [-0.07, 6.82, 39.95], [-6.17, 7.18, 38.85], [-2.53, 7.54, 38.71], [-4.65, 5.99, 38.46], [-3.03, 4.0, 37.72], [-1.01, 5.89, 37.2], [-3.31, 8.47, 36.36], [-5.38, 6.29, 35.83], [-3.55, 4.44, 35.05], [-1.85, 6.78, 34.95], [-2.1, 3.16, 34.62], [-1.02, 4.07, 33.2], [-4.46, 7.41, 33.57], [0.08, 5.59, 32.54], [-3.56, 4.95, 32.38], [-1.14, 7.09, 32.52], [-3.16, 8.23, 31.47], [-5.64, 6.32, 30.79], [-1.57, 1.94, 48.83], [0.25, 3.66, 48.52], [1.73, 1.84, 47.64], [3.65, 4.28, 47.42], [-4.7, 8.68, 47.47], [-3.49, 9.77, 46.35], [1.22, 4.99, 46.29], [-6.42, 6.9, 45.2], [1.94, 2.54, 45.02], [0.38, 0.42, 44.8], [-1.61, 2.07, 44.07], [0.26, 4.03, 43.54], [-5.1, 9.8, 42.69], [-7.27, 7.76, 42.17], [-1.28, 1.36, 41.43], [1.21, 3.27, 41.18], [-2.43, 2.9, 41.05], [-1.32, 4.05, 39.94], [-6.07, 8.82, 39.95], [-0.17, 5.18, 38.85], [-0.53, 1.54, 38.71], [1.35, 3.99, 38.46], [-5.03, 10.01, 37.72], [-7.01, 7.89, 37.2], [-1.31, 2.47, 36.36], [0.68, 4.35, 35.9], [2.32, 2.36, 35.12], [0.2, 0.85, 34.94], [-4.25, 9.08, 34.69], [-3.18, 10.12, 33.46], [1.64, 5.43, 33.75], [-6.14, 7.4, 32.43], [2.5, 3.2, 32.58], [0.79, 0.99, 32.37], [-0.53, 2.61, 31.05], [1.24, 5.27, 30.92]], "relaxed_positions_A": [[-4.0, 6.01, 8.11], [-4.0, 4.01, 9.49], [-2.0, 4.01, 10.9], [-2.0, 6.01, 12.32], [-4.0, 6.0, 13.73], [-4.0, 8.0, 15.15], [-2.0, 8.0, 16.56], [-2.0, 6.0, 17.98], [-4.0, 6.0, 19.39], [-4.0, 4.0, 20.81], [-2.0, 4.0, 22.22], [-2.0, 6.0, 23.64], [-4.0, 6.0, 25.03], [-0.03, 8.02, 26.46], [-2.1, 3.94, 27.96], [-1.66, 5.93, 29.36], [-2.81, 6.02, 7.17], [-5.19, 6.01, 7.17], [-4.0, 10.01, 8.11], [-4.0, 8.01, 9.49], [-2.0, 8.01, 10.9], [-6.0, 6.01, 12.32], [-4.0, 10.0, 13.73], [-4.0, 12.0, 15.15], [-6.0, 8.0, 16.56], [-6.0, 6.0, 17.98], [-4.0, 10.0, 19.39], [-4.0, 8.0, 20.81], [-2.0, 8.0, 22.22], [-2.0, 10.0, 23.64], [-3.99, 10.04, 25.1], [-3.96, 7.98, 26.45], [-1.99, 8.0, 27.93], [-2.48, 10.25, 29.1], [-2.81, 10.02, 7.17], [-5.19, 10.01, 7.17], [0.01, 2.01, 8.11], [0.0, 0.01, 9.49], [-6.0, 8.01, 10.9], [2.0, 2.0, 12.32], [0.0, 2.0, 13.73], [0.0, 4.0, 15.15], [2.0, 4.0, 16.56], [-6.0, 10.0, 17.98], [0.0, 2.0, 19.39], [0.0, 0.0, 20.81], [-6.0, 8.0, 22.22], [-6.0, 10.0, 23.64], [-0.01, 2.0, 24.97], [0.01, 0.12, 26.48], [-5.92, 8.26, 27.86], [-5.23, 10.12, 29.4], [1.19, 2.02, 7.17], [-1.19, 2.01, 7.17], [0.01, 6.01, 8.11], [0.0, 4.01, 9.49], [2.0, 4.01, 10.9], [-2.0, 2.0, 12.32], [0.0, 6.0, 13.73], [0.0, 8.0, 15.15], [-2.0, 4.0, 16.56], [-2.0, 2.0, 17.98], [0.0, 6.0, 19.39], [0.0, 4.0, 20.81], [2.0, 4.0, 22.22], [2.0, 6.0, 23.64], [-0.02, 5.96, 25.11], [-0.06, 3.85, 26.49], [1.98, 3.94, 27.89], [0.86, 5.8, 29.14], [1.19, 6.02, 7.17], [-1.19, 6.01, 7.17], [-3.57, 7.92, 48.8], [-1.75, 9.65, 48.48], [-0.27, 7.82, 47.61], [-2.35, 6.27, 47.39], [1.3, 6.66, 47.43], [-1.49, 3.75, 46.31], [-4.78, 6.98, 46.25], [-0.42, 4.89, 45.17], [-4.06, 4.52, 44.98], [-1.62, 6.41, 44.76], [-3.61, 8.05, 44.04], [-5.74, 6.01, 43.5], [-3.1, 3.79, 42.65], [-1.26, 5.74, 42.14], [-3.28, 7.35, 41.39], [-4.79, 5.26, 41.14], [-4.43, 8.89, 41.01], [-3.32, 10.04, 39.9], [-0.07, 6.81, 39.91], [-6.17, 7.16, 38.81], [-2.53, 7.53, 38.68], [-4.65, 5.98, 38.43], [-3.02, 3.99, 37.68], [-1.01, 5.88, 37.16], [-3.31, 8.45, 36.32], [-5.39, 6.28, 35.75], [-3.55, 4.45, 35.04], [-1.87, 6.75, 34.89], [-2.12, 3.17, 34.58], [-1.01, 4.08, 33.18], [-4.45, 7.42, 33.53], [0.07, 5.6, 32.49], [-3.55, 4.94, 32.29], [-1.15, 7.11, 32.52], [-3.17, 8.23, 31.4], [-5.63, 6.29, 30.79], [-1.57, 1.92, 48.8], [0.25, 3.65, 48.48], [1.73, 1.82, 47.61], [3.65, 4.27, 47.39], [-4.7, 8.66, 47.43], [-3.49, 9.75, 46.31], [1.22, 4.98, 46.25], [-6.42, 6.89, 45.17], [1.94, 2.52, 44.98], [0.38, 0.41, 44.76], [-1.61, 2.05, 44.04], [0.26, 4.01, 43.5], [-5.1, 9.79, 42.65], [-7.27, 7.74, 42.14], [-1.28, 1.35, 41.39], [1.21, 3.26, 41.14], [-2.43, 2.89, 41.01], [-1.32, 4.04, 39.9], [-6.07, 8.81, 39.91], [-0.16, 5.16, 38.81], [-0.53, 1.53, 38.68], [1.35, 3.98, 38.43], [-5.02, 9.99, 37.68], [-7.01, 7.88, 37.16], [-1.31, 2.45, 36.32], [0.67, 4.34, 35.84], [2.3, 2.35, 35.12], [0.19, 0.83, 34.88], [-4.26, 9.08, 34.65], [-3.19, 10.17, 33.47], [1.64, 5.44, 33.72], [-6.14, 7.41, 32.38], [2.48, 3.2, 32.54], [0.8, 1.0, 32.36], [-0.52, 2.61, 30.99], [1.26, 5.32, 30.91]], "largest_force_eV_per_A": 0.062}, "run_times": ["structure search with the learned potential PET-MAD and D3 (144 atoms): 273 s on 16 vCPUs (AMD EPYC).", "r²SCAN+rVV10 potentials and edges of a bulk crystal in our DFT code, 2 runs (2 to 24 atoms): 3 to 14 s each on 16 vCPUs (AMD EPYC).", "HSE06 band edges of a bulk crystal in our DFT code (2 atoms): 4 s on 16 vCPUs (AMD EPYC).", "HSE06 band edges of a bulk crystal in our DFT code (24 atoms): 9 s on 60 vCPUs (AMD EPYC).", "r²SCAN+rVV10 relaxation of a slab in our DFT code, 3 runs (72 to 144 atoms): 82 to 1,045 s each on 16 vCPUs (AMD EPYC).", "r²SCAN+rVV10 single point of a slab in our DFT code, 3 runs (72 to 144 atoms): 36 to 187 s each on 16 vCPUs (AMD EPYC)."]}